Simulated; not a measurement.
{"material": "P-43m Cu₃NbSe₄(110) on F-43m CdS(110)", "family": "junctions of semiconductors and insulators", "design": {"substrate": "CdS F-43m", "film": "Cu3NbSe4", "fit": 1}, "method": "One abrupt interface between two stoichiometric slabs in vacuum, at 0 K, with the film strained to the substrate. Indices are on the axes of each space group's standard setting. Each crystal was relaxed beforehand in r²SCAN+rVV10 in VASP. The learned potential PET-MAD ranked its faces and endings, and with D3 chose the arrangement, and but for magnetic metals and some other magnets set the film's thinning and inner displacements and each slab's far face, which DFT holds as they are. r²SCAN+rVV10 in our DFT code (PAW, 480 eV, dipole correction) relaxed up to 6 Å on each side of the interface, and the same atoms of each slab alone, for up to three pairs of endings. The values are those of the pair with the highest work of separation less the cost of its two cuts, which is the potential's less what the bare slabs gain in DFT. That pair's bare film is then compared, by its shape, with a table, made once beforehand, of the substrates that this library's calculations relaxed for the same cut of its face. Here the most like of them lies clearly above the lowest in a cell that tiles this one, of those with no more paired anions. So the film is also started from that lowest slab, strained to fit, and relaxed and run in the same way as the search's. It ends 0.07 J/m² lower, so the work of separation, the film's bare levels and the dipole are that film's. The field that carries the film's band edges to the interface in the joined cell is still fitted with the search's own film. Band edges are those of the unstrained bulk crystals in HSE06, plus any spin–orbit shift, lined up by the atoms' potentials in each slab's middle, and followed to the interface along any field there. The spin–orbit shifts of CdS and Cu₃NbSe₄ are from r²SCAN in VASP.", "check_against_measurements": {"summary": "The valence offsets were compared with published measurements on 103 pairs, whatever face was measured, and the conduction offsets on 40, many of them derived from measured gaps. They were 0.91 and 0.93 eV off (root mean square). Half of the valence offsets were within 0.38 eV, but 19 missed by over 1 eV, and the worst by 3.9 eV. Sorted afterwards, those with a face that is said to be made neutral by a partly filled plane, or with a warning of a field, did no better than predicting no change, and those with a gap of over 6 eV were about 1.2 eV off. The work and the dipole are unchecked. About a fifth of the library was added after this comparison: most of its magnets, ordered alloys and semimetals, every crystal of over 24 atoms, and those with Pr, Nd or a noble gas.", "properties": {"valence offset": {"bar": "missed, with a mean error in a change of 0.92 eV, against a bar of 0.35 and 1.76 for predicting no change", "least_change_taken_as_resolved": "0.95 eV"}, "conduction offset": {"bar": "missed, with a mean error in a change of 0.70 eV, against a bar of 0.35 and 1.42 for predicting no change", "least_change_taken_as_resolved": "0.95 eV"}}}, "known_limit": "Our DFT code often warns that a k-mesh, which is shifted off Γ, lacks the crystal's symmetry. For 107 bulk crystals with that warning, the HSE06 gaps were within 0.1 eV of VASP's. Its effect on the slabs is untested.", "warnings": ["Nothing tests how far the two crystals would react in time, or whether this interface could be grown. Other faces, endings or oxygen contents can give very different values."], "caution": "Some of these results are doubtful; see the notes after them.", "substrate": {"formula": "CdS", "space_group": "F-43m", "lattice_lengths_A": [5.862, 5.862, 5.862], "face": "(110)", "cells_in_the_ending": 1, "outer_planes_before_relaxing": "CdS, CdS at 2.1 Å", "on_the_relaxed_bare_face": "each element's outermost atom lies at a depth of 0.0 Å for S and 0.7 Å for Cd", "hse06_gap_eV": 2.11, "r2scan_rvv10_gap_without_spin_orbit_coupling_eV": 1.5, "spin_orbit_coupling_included": true, "bare_ionisation_energy_eV": 6.69, "bare_electron_affinity_eV": 4.58}, "film": {"formula": "Cu3NbSe4", "space_group": "P-43m", "lattice_lengths_A": [5.622, 5.622, 5.622], "face": "(110)", "cells_in_the_ending": 1, "outer_planes_before_relaxing": "CuSe, CuNbSe₂ at 2.0 Å (the cut goes through a plane of Cu₂Se₂, and leaves it partly filled, with CuSe)", "on_the_relaxed_bare_face": "each element's outermost atom lies at a depth of 0.0 Å for Se, 1.8 Å for Nb and 2.0 Å for Cu", "note": "The lattice lengths are the unstrained crystal's, and the bare levels the strained film's.", "hse06_gap_eV": 2.15, "r2scan_rvv10_gap_without_spin_orbit_coupling_eV": 1.51, "spin_orbit_coupling_included": true, "bare_ionisation_energy_eV": 6.99, "bare_electron_affinity_eV": 4.84}, "fit": "1 cell of Cu₃NbSe₄(110) on 2 of CdS(110), with [001] along [001], in 48.6 Å² and 92 atoms; the film is strained by +4.3% and +4.3% in the plane and −2.6% along its normal", "values": {"valence_offset_eV": 1.22, "conduction_offset_eV": 1.26, "work_of_separation_J_per_m2": 0.62, "shortest_distance_across_A": 2.19, "interface_dipole_eV": 1.52, "alignment": "staggered (type II), with the lower conduction edge in CdS and the higher valence edge in Cu₃NbSe₄"}, "standard_errors": {}, "definitions": {"valence_offset_eV": "The film's valence edge less the substrate's.", "conduction_offset_eV": "The film's conduction edge less the substrate's.", "work_of_separation_J_per_m2": "The energy to part the interface into two relaxed slabs, with the film still strained.", "shortest_distance_across_A": "The shortest distance between an atom of the substrate and one of the film.", "interface_dipole_eV": "How far joining raises the film's levels against the substrate's, from where a common vacuum level puts them."}, "search": ["the learned potential PET-MAD, with D3's dispersion, relaxed 32 placings, and has a work of separation of 0.71 J/m² for this one, against its own bare slabs", "CdS ends, before relaxing and in one cell of its face, in CdS, CdS at 2.1 Å", "Cu₃NbSe₄ ends, before relaxing and in one cell of its face, in CuSe, CuNbSe₂ at 2.0 Å (the cut goes through a plane of Cu₂Se₂, and leaves it partly filled, with CuSe)"], "other_endings": [], "bonding": "shortest distance across 2.19 Å (Cu–S, the film's atom first); contacts within 1.17 times their covalent radii and 0.7 Å of both atoms' shortest: Cu–S 2.1 per nm² at 2.19 Å, Se–Cd 2.1 per nm² at 2.75 Å", "structure": {"cell_A": [[0.0, 5.862, 0.0], [-8.29, 0.0, 0.0], [0.0, 0.0, 60.48]], "symbols": "Cd S Cd S Cd S Cd S Cd S Cd S Cd S Cd S Cd S Cd S Cd S Cd S Cd S Cd S Cd S Cd S Cd S Cd S Cd S Cd S Cd S Cd S Se Cu Cu Nb Se Se Se Cu Cu Se Cu Nb Se Se Se Cu Cu Se Cu Nb Se Se Se Cu Cu Se Cu Nb Se Se Se Cu Cu Se Cu Nb Se Se Se Cu Cu Se Cu Nb Se Se Cu Se", "substrate_atoms": 44, "positions_from_the_learned_potential_A": [[-4.14, 0.44, 7.88], [-2.06, 1.59, 7.23], [-2.07, 2.96, 9.33], [-4.14, 4.42, 9.5], [-4.14, 0.05, 11.56], [-2.07, 1.51, 11.47], [-2.07, 2.93, 13.57], [-4.15, 4.4, 13.57], [-4.15, 0.0, 15.65], [-2.07, 1.47, 15.65], [-2.07, 2.93, 17.72], [-4.15, 4.4, 17.72], [-4.15, 0.0, 19.79], [-2.07, 1.47, 19.79], [-2.07, 2.93, 21.86], [-4.15, 4.4, 21.86], [-4.16, 0.05, 23.88], [-2.07, 1.48, 23.95], [-2.12, 3.0, 26.0], [-4.18, 4.44, 25.95], [-4.26, 0.19, 27.86], [-2.06, 1.47, 28.02], [-8.28, 0.44, 7.88], [-6.21, 1.59, 7.23], [-6.21, 2.96, 9.33], [-8.28, 4.42, 9.5], [-8.29, 0.05, 11.56], [-6.21, 1.51, 11.47], [-6.22, 2.93, 13.57], [0.0, 4.4, 13.57], [0.0, 0.0, 15.65], [-6.22, 1.47, 15.65], [-6.22, 2.93, 17.72], [0.0, 4.4, 17.72], [0.0, 0.0, 19.79], [-6.22, 1.47, 19.79], [-6.22, 2.93, 21.86], [0.0, 4.4, 21.86], [-8.29, 0.01, 23.9], [-6.23, 1.5, 23.96], [-6.19, 2.9, 26.09], [-8.28, 4.37, 25.97], [-8.16, 0.35, 27.61], [-6.22, 1.64, 28.26], [-8.19, 4.28, 53.25], [-6.32, 3.0, 52.8], [-0.1, 5.68, 51.25], [-0.14, 2.74, 51.32], [-6.38, 1.29, 51.22], [-2.06, 1.29, 51.32], [-4.28, 4.17, 49.41], [-2.22, 2.75, 49.39], [-6.37, 2.83, 49.33], [-0.17, 4.15, 49.32], [-4.28, 5.66, 47.44], [-4.28, 2.72, 47.43], [-2.29, 1.3, 47.43], [-6.27, 1.29, 47.43], [-0.13, 4.17, 45.54], [-6.35, 2.78, 45.5], [-2.2, 2.78, 45.49], [-4.27, 4.17, 45.46], [-0.14, 5.66, 43.56], [-0.13, 2.72, 43.56], [-6.43, 1.3, 43.56], [-2.12, 1.29, 43.56], [-4.28, 4.17, 41.66], [-2.2, 2.78, 41.62], [-6.34, 2.78, 41.62], [-0.13, 4.17, 41.58], [-4.28, 5.66, 39.69], [-4.28, 2.72, 39.68], [-2.29, 1.3, 39.69], [-6.27, 1.29, 39.69], [-0.13, 4.17, 37.79], [-6.35, 2.78, 37.75], [-2.2, 2.78, 37.75], [-4.27, 4.17, 37.71], [-0.14, 5.66, 35.82], [-0.13, 2.72, 35.81], [-6.43, 1.3, 35.81], [-2.12, 1.29, 35.81], [-4.27, 4.19, 33.96], [-2.21, 2.82, 33.9], [-6.33, 2.8, 33.9], [-0.13, 4.17, 33.84], [-4.25, 5.73, 32.03], [-4.3, 2.79, 31.96], [-2.29, 1.35, 31.94], [-6.21, 1.33, 31.99], [-2.63, 2.49, 29.86], [-4.2, 4.28, 30.02]], "relaxed_positions_A": [[-4.14, 0.44, 7.88], [-2.06, 1.59, 7.23], [-2.07, 2.96, 9.33], [-4.14, 4.42, 9.5], [-4.14, 0.05, 11.56], [-2.07, 1.51, 11.47], [-2.07, 2.93, 13.57], [-4.15, 4.4, 13.57], [-4.15, 0.0, 15.65], [-2.07, 1.47, 15.65], [-2.07, 2.93, 17.72], [-4.15, 4.4, 17.72], [-4.15, 0.0, 19.79], [-2.07, 1.47, 19.79], [-2.07, 2.93, 21.86], [-4.15, 4.4, 21.86], [-4.16, 0.04, 23.89], [-2.07, 1.48, 23.94], [-2.12, 3.0, 26.0], [-4.17, 4.44, 25.96], [-4.24, 0.18, 27.92], [-2.06, 1.48, 28.03], [-8.28, 0.44, 7.88], [-6.21, 1.59, 7.23], [-6.21, 2.96, 9.33], [-8.28, 4.42, 9.5], [-8.29, 0.05, 11.56], [-6.21, 1.51, 11.47], [-6.22, 2.93, 13.57], [0.0, 4.4, 13.57], [0.0, 0.0, 15.65], [-6.22, 1.47, 15.65], [-6.22, 2.93, 17.72], [0.0, 4.4, 17.72], [0.0, 0.0, 19.79], [-6.22, 1.47, 19.79], [-6.22, 2.93, 21.86], [0.0, 4.4, 21.86], [-8.29, 0.01, 23.91], [-6.23, 1.49, 23.95], [-6.18, 2.9, 26.09], [-8.28, 4.37, 25.97], [-8.17, 0.34, 27.64], [-6.21, 1.63, 28.24], [-8.2, 4.29, 53.26], [-6.33, 3.02, 52.82], [-0.11, 5.69, 51.26], [-0.15, 2.76, 51.33], [-6.39, 1.31, 51.24], [-2.07, 1.31, 51.34], [-4.29, 4.18, 49.42], [-2.22, 2.76, 49.4], [-6.38, 2.85, 49.34], [-0.18, 4.17, 49.33], [-4.29, 5.68, 47.45], [-4.29, 2.74, 47.45], [-2.3, 1.31, 47.45], [-6.28, 1.3, 47.45], [-0.14, 4.18, 45.55], [-6.35, 2.8, 45.51], [-2.21, 2.8, 45.51], [-4.28, 4.18, 45.47], [-0.14, 5.68, 43.58], [-0.14, 2.74, 43.57], [-6.44, 1.31, 43.57], [-2.13, 1.3, 43.57], [-4.28, 4.18, 41.68], [-2.21, 2.8, 41.64], [-6.35, 2.8, 41.64], [-0.13, 4.18, 41.6], [-4.29, 5.68, 39.7], [-4.29, 2.74, 39.7], [-2.3, 1.31, 39.7], [-6.28, 1.3, 39.7], [-0.14, 4.18, 37.8], [-6.35, 2.8, 37.77], [-2.21, 2.8, 37.76], [-4.28, 4.18, 37.72], [-0.14, 5.68, 35.83], [-0.14, 2.74, 35.83], [-6.44, 1.31, 35.83], [-2.13, 1.3, 35.83], [-4.28, 4.2, 33.97], [-2.22, 2.82, 33.9], [-6.34, 2.79, 33.91], [-0.13, 4.18, 33.85], [-4.25, 5.73, 32.05], [-4.3, 2.78, 31.97], [-2.3, 1.34, 31.96], [-6.22, 1.33, 31.99], [-2.62, 2.48, 29.89], [-4.19, 4.27, 30.02]], "largest_force_eV_per_A": 0.037}, "notes_on_the_results": {"warnings": ["In the slab of Cu₃NbSe₄, the elements' potentials have shifted from the bulk's by amounts that differ by 0.31 eV, and their mean places its edges.", "Cu₃NbSe₄'s bare levels, and so the dipole, are those of its partly filled plane, and may be far from a real surface's. So may the line-up, where the crystals hardly bond.", "Alone, the slab of Cu₃NbSe₄ has rearranged, moving an atom of Cu by 3.8 Å. Its bare levels are that slab's, and the work is measured against it.", "The joined cell is the search's own, and wasn't started again from the lower bare film, so it may not be the lowest. A lower one would have a higher work, and could have another line-up and dipole.", "The comparison with measurements had each search's own bare slabs and joined cell, so it doesn't test a work that is found this way."]}, "run_times": ["structure search with the learned potential PET-MAD and D3 (92 atoms): 147 s on 16 vCPUs (AMD EPYC).", "r²SCAN+rVV10 potentials and edges of a bulk crystal in our DFT code, 2 runs (2 to 8 atoms): 6 to 13 s each on 16 vCPUs (AMD EPYC, Intel Xeon).", "HSE06 band edges of a bulk crystal in our DFT code, 2 runs (2 to 8 atoms): 7 to 23 s each on 16 vCPUs (AMD EPYC, Intel Xeon).", "r²SCAN+rVV10 relaxation of a slab in our DFT code, 3 runs (44 to 92 atoms): 21 to 136 s each on 16 vCPUs (AMD EPYC).", "r²SCAN+rVV10 single point of a slab in our DFT code, 3 runs (44 to 92 atoms): 29 to 150 s each on 16 vCPUs (AMD EPYC, Intel Xeon).", "r²SCAN+rVV10 relaxation of the film that starts from the table's slab in our DFT code (48 atoms): 182 s on 16 vCPUs (Intel Xeon).", "r²SCAN+rVV10 single point of the film that starts from the table's slab in our DFT code (48 atoms): 74 s on 16 vCPUs (Intel Xeon).", "HSE06 band edges of CdS, at listed points and over the zone, in our DFT code (2 atoms): 10 s on 16 vCPUs (AMD EPYC).", "HSE06 band edges of Cu₃NbSe₄, at listed points and over the zone, in our DFT code (8 atoms): 19 s on 16 vCPUs (AMD EPYC)."]}